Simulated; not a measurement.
{"formula": "K2Ti(OH)6", "space_group": "R-3", "property": "Bader charges", "method": {"name": "r²SCAN+rVV10, with Bader's analysis of the density", "program": "our DFT code", "known_error": "In our tests on over 100 crystals, our DFT code's and VASP's mean charges of an element differed by 0.01 e in the median, and by about 0.3 e at most, in perchlorates, where our DFT code's match a calculation with all the electrons."}, "notes": ["A Bader charge is not an oxidation state: in a salt it's usually smaller, and in an alloy it also counts how the atoms share the space.", "Our own script averages the atoms' charges, and gives any maximum of the density on a bond between two like atoms of a non-metal or metalloid to those atoms.", "The remaining notes are on the crystal's structure and ground state.", "In a wide-gap oxide of Ti, V, Nb, Ta, Mo or W, the gap in r²SCAN+rVV10 is typically 0 to 15% below the measured edge of absorption, by our tests."], "structure": {"cell": {"a": 6.386, "c": 14.092}, "sites": [["K", "6c", 0, 0, 0.3477], ["Ti", "3a", 0, 0, 0], ["O", "18f", -0.0217, 0.2423, 0.0801], ["H", "18f", -0.0034, 0.7679, 0.8529]], "relaxed_in": "r²SCAN+rVV10", "starting_structure": "a guess, made by putting other elements into a known structure and scaling its cell"}, "values": {"mean_charges_e": {"K": 0.86, "Ti": 2.42, "O": -1.25, "H": 0.56}, "mean_basin_volumes_Å3": {"K": 19.5, "Ti": 6.9, "O": 16.9, "H": 3.0}}, "ground_state": {"method": "r²SCAN+rVV10", "program": "our DFT code", "energy_above_hull_meV_per_atom": 61, "magnetic_order": "none"}, "run_times": {"this_property": ["Our DFT code, r²SCAN+rVV10 single point with Bader charges (15 atoms, 7×7×7 k-mesh): 7 s on 16 vCPUs (Intel Xeon)."]}}